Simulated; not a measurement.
{"formula": "Y2GeMoO8", "space_group": "I-4", "property": "orbital make-up of the electronic states", "method": {"name": "r²SCAN, with Löwdin's projections of the states", "program": "our DFT code", "known_error": "In our tests on 61 crystals, our DFT code and VASP agreed within 0.05 eV on a centre and 1 point on a share nine times in ten, but another choice of orbitals often changes a share by 10 to 60% of itself, and typically moves a centre by 0.1 eV, or by 0.3 for an early metal's d and 0.7 for a metal's p."}, "notes": ["Our DFT code projects the states on free atoms' orbitals, made orthogonal by Löwdin's method, and our own script averages over energy, so counts and shares are approximate.", "A shell's centre is the mean energy of the middle 80% of its filled states, over all its element's atoms, and its marks are the means around their 10% and 90% points. Its count includes its share of the bonds, so a formally empty shell has one too.", "What a shell has below the lowest energy that is counted, as in the 2s bands of N, O and F, is left out, so its count can be short.", "Energies are from the valence-band top, and states are counted down to −12 eV, or −17 for Ge 4s. A shell may have gaps between its marks, so its centre is a mean and needn't be a level. Weight in a distant band can pull a mark far out, and the centre too.", "The shares of the highest filled and the lowest empty state are means over any states that are degenerate with them. Those within 0.3 eV can differ, since a flatter band nearby can outweigh that state.", "The rest of the states lies in shells that aren't named, such as most elements' outer s, or in no orbital, as between the atoms. Most metals' empty p shells aren't projected on, so their neighbours' counts and shares take in part of that weight.", "The d shell of Y is wide enough to take in part of the neighbours' states, so its weight in the filled states can be too high.", "The remaining notes are on the crystal's structure and ground state.", "The gap in r²SCAN is typically 20 to 30% too narrow, by our tests."], "values": {"filled_shells": {"Y 4d": {"electrons_per_atom": 1.1, "centre_eV": -2.99, "lower_mark_eV": -5.4, "upper_mark_eV": -0.8}, "Ge 4s": {"electrons_per_atom": 0.6, "centre_eV": -6.26, "lower_mark_eV": -6.5, "upper_mark_eV": -4.8}, "Ge 4p": {"electrons_per_atom": 0.9, "centre_eV": -3.35, "lower_mark_eV": -5.0, "upper_mark_eV": -2.0}, "Mo 4d": {"electrons_per_atom": 3.3, "centre_eV": -4.86, "lower_mark_eV": -5.4, "upper_mark_eV": -3.2}, "O 2p": {"electrons_per_atom": 4.9, "centre_eV": -2.38, "lower_mark_eV": -5.1, "upper_mark_eV": -0.4}}, "shares_within_0.3_eV_of_the_valence_band_top_percent": {"O 2p": 96, "Y 4d": 1, "the rest": 2}, "shares_within_0.3_eV_of_the_conduction_band_bottom_percent": {"Mo 4d": 59, "O 2p": 31, "Y 4d": 5, "the rest": 4}, "shares_of_the_highest_filled_state_percent": {"O 2p": 97, "Y 4d": 1, "the rest": 1}, "shares_of_the_lowest_empty_state_percent": {"Mo 4d": 60, "O 2p": 28, "Y 4d": 9, "the rest": 2}}, "structure": {"cell": {"a": 5.093, "c": 11.037}, "sites": [["Y", "2a", 0, 0, 0], ["Y", "2c", 0, 0.5, 0.25], ["Ge", "2b", 0, 0, 0.5], ["Mo", "2d", 0, 0.5, 0.75], ["O", "8g", 0.1559, 0.2418, 0.8318], ["O", "8g", 0.1671, 0.7575, 0.4134]], "relaxed_in": "r²SCAN", "starting_structure": "a guess, made by putting other elements into another crystal's structure, and relaxing or resizing it with learned potentials"}, "ground_state": {"method": "r²SCAN", "program": "our DFT code", "energy_above_hull_meV_per_atom": 0, "magnetic_order": "none"}, "run_times": {"this_property": ["Our DFT code, r²SCAN single point with density of states (12 atoms, 6×6×6 k-mesh, 12×12×12 k-mesh for the density of states): 22 s on 16 vCPUs (AMD EPYC)."]}}